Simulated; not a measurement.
{"material": "Pnma SrCO₃(100) on Pnma SrCaSi(001)", "family": "junctions of semiconductors and insulators", "design": {"substrate": "SrCaSi", "film": "SrCO3", "fit": 1}, "method": "One abrupt interface between two stoichiometric slabs in vacuum, at 0 K, with the film strained to the substrate. Indices are on the axes of each space group's standard setting. Each crystal was relaxed beforehand in r²SCAN+rVV10 in VASP. The learned potential PET-MAD ranked its faces and endings, and with D3 chose the arrangement, and but for magnetic metals and some other magnets set the film's thinning and inner displacements and each slab's far face, which DFT holds as they are. r²SCAN+rVV10 in our DFT code (PAW, 480 eV, dipole correction) relaxed up to 6 Å on each side of the interface, and the same atoms of each slab alone, for up to three pairs of endings. The values are those of the pair with the highest work of separation less the cost of its two cuts, which is the potential's less what the bare slabs gain in DFT. Band edges are those of the unstrained bulk crystals in HSE06, plus any spin–orbit shift from r²SCAN in VASP, lined up by the atoms' potentials in each slab's middle, and followed to the interface along any field there.", "check_against_measurements": {"summary": "The valence offsets were compared with published measurements on 103 pairs, whatever face was measured, and the conduction offsets on 40, many of them derived from measured gaps. They were 0.91 and 0.93 eV off (root mean square). Half of the valence offsets were within 0.38 eV, but 19 missed by over 1 eV, and the worst by 3.9 eV. Sorted afterwards, those with a face that is said to be made neutral by a partly filled plane, or with a warning of a field, did no better than predicting no change, and those with a gap of over 6 eV were about 1.2 eV off. The work and the dipole are unchecked. About a fifth of the library was added after this comparison: most of its magnets, ordered alloys and semimetals, every crystal of over 24 atoms, and those with Pr, Nd or a noble gas.", "properties": {"valence offset": {"bar": "missed, with a mean error in a change of 0.92 eV, against a bar of 0.35 and 1.76 for predicting no change", "least_change_taken_as_resolved": "0.95 eV"}, "conduction offset": {"bar": "missed, with a mean error in a change of 0.70 eV, against a bar of 0.35 and 1.42 for predicting no change", "least_change_taken_as_resolved": "0.95 eV"}}}, "warnings": ["Nothing tests how far the two crystals would react in time, or whether this interface could be grown. Other faces, endings or oxygen contents can give very different values."], "substrate": {"formula": "SrCaSi", "space_group": "Pnma", "lattice_lengths_A": [8.066, 4.911, 9.105], "face": "(001)", "cells_in_the_ending": 1, "outer_planes_before_relaxing": "Sr, CaSi at 0.8 Å, CaSi at 2.5 Å", "on_the_relaxed_bare_face": "each element's outermost atom lies at a depth of 0.0 Å for Sr, 0.8 Å for Si and 0.8 Å for Ca", "hse06_gap_eV": 0.84, "r2scan_rvv10_gap_without_spin_orbit_coupling_eV": 0.67, "spin_orbit_coupling_included": true, "bare_ionisation_energy_eV": 2.73, "bare_electron_affinity_eV": 1.89}, "film": {"formula": "SrCO3", "space_group": "Pnma", "lattice_lengths_A": [5.914, 5.107, 8.407], "face": "(100)", "cells_in_the_ending": 1, "outer_planes_before_relaxing": "CO₃, Sr₂ at 1.0 Å, CO₃ at 1.9 Å, CO₃ at 3.0 Å", "on_the_relaxed_bare_face": "each element's outermost atom lies at a depth of 0.0 Å for C, 0.0 Å for O and 1.0 Å for Sr", "note": "The lattice lengths are the unstrained crystal's, and the bare levels the strained film's.", "hse06_gap_eV": 6.4, "r2scan_rvv10_gap_without_spin_orbit_coupling_eV": 5.05, "spin_orbit_coupling_included": true, "bare_ionisation_energy_eV": 7.41, "bare_electron_affinity_eV": 1.01}, "fit": "1 cell of SrCO₃(100) on 1 of SrCaSi(001), with [010] along [010], in 39.6 Å² and 100 atoms; the film is strained by −3.9% and −4.0% in the plane and +5.0% along its normal", "values": {"valence_offset_eV": -4.62, "conduction_offset_eV": 0.94, "work_of_separation_J_per_m2": 1.14, "shortest_distance_across_A": 2.4, "interface_dipole_eV": 0.07, "alignment": "straddling (type I), with the lower conduction edge in SrCaSi and the higher valence edge in SrCaSi"}, "standard_errors": {}, "definitions": {"valence_offset_eV": "The film's valence edge less the substrate's.", "conduction_offset_eV": "The film's conduction edge less the substrate's.", "work_of_separation_J_per_m2": "The energy to part the interface into two relaxed slabs, with the film still strained.", "shortest_distance_across_A": "The shortest distance between an atom of the substrate and one of the film.", "interface_dipole_eV": "How far joining raises the film's levels against the substrate's, from where a common vacuum level puts them."}, "search": ["the learned potential PET-MAD, with D3's dispersion, relaxed 32 placings, and has a work of separation of 1.40 J/m² for this one", "SrCaSi ends, before relaxing and in one cell of its face, in Sr, CaSi at 0.8 Å, CaSi at 2.5 Å", "SrCO₃ ends, before relaxing and in one cell of its face, in CO₃, Sr₂ at 1.0 Å, CO₃ at 1.9 Å, CO₃ at 3.0 Å"], "other_endings": [], "bonding": "shortest distance across 2.40 Å (O–Ca, the film's atom first); contacts within 1.17 times their covalent radii and 0.7 Å of both atoms' shortest: O–Ca 2.5 per nm² at 2.40 Å, O–Sr 5.0 per nm² at 2.53 Å, Sr–Si 2.5 per nm² at 3.28 Å", "structure": {"cell_A": [[4.911, 0.0, 0.0], [0.0, 8.066, 0.0], [0.0, 0.0, 57.6]], "symbols": "Sr Si Ca Ca Si Sr Sr Si Ca Ca Si Sr Sr Si Ca Ca Si Sr Sr Si Ca Ca Si Sr Sr Si Ca Ca Si Sr C O O O Sr Sr O O O C C O O O Sr Sr O O O C C O O O Sr Sr O O O C C O O O Sr Sr O O O C C O O O Sr Sr O O O C C O O O Sr Sr O O O C C O O O Sr Sr O O O C", "substrate_atoms": 30, "positions_from_the_learned_potential_A": [[3.68, 3.73, 6.92], [1.23, 1.97, 7.73], [1.22, 7.08, 7.75], [3.68, 1.13, 9.2], [3.68, 6.14, 9.35], [1.23, 3.94, 10.13], [1.23, 7.95, 11.41], [3.68, 2.15, 12.08], [3.68, 5.22, 12.38], [1.23, 2.84, 13.72], [1.23, 5.91, 14.02], [3.68, 0.17, 14.68], [3.68, 4.21, 15.97], [1.23, 1.88, 16.64], [1.23, 6.87, 16.93], [3.68, 1.19, 18.28], [3.68, 6.19, 18.57], [1.23, 3.86, 19.24], [1.23, 7.89, 20.52], [3.68, 2.15, 21.19], [3.68, 5.22, 21.48], [1.23, 2.84, 22.83], [1.23, 5.91, 23.12], [3.69, 0.13, 23.85], [3.69, 4.14, 25.07], [1.23, 1.9, 25.8], [1.23, 6.94, 26.05], [3.68, 0.96, 27.56], [3.68, 6.1, 27.47], [1.23, 4.19, 28.15], [1.25, 7.03, 50.68], [0.14, 7.69, 50.66], [2.35, 7.69, 50.62], [1.25, 5.75, 50.65], [1.24, 1.59, 49.6], [3.7, 5.82, 49.72], [3.7, 1.68, 48.71], [4.81, 3.61, 48.71], [2.59, 3.6, 48.72], [3.7, 2.97, 48.68], [1.25, 7.15, 47.59], [0.14, 6.51, 47.62], [2.36, 6.51, 47.61], [1.25, 0.37, 47.45], [1.25, 4.38, 46.65], [3.7, 0.33, 46.5], [3.7, 4.41, 45.67], [4.81, 2.48, 45.53], [2.59, 2.48, 45.53], [3.7, 3.13, 45.55], [1.25, 6.93, 44.49], [0.13, 7.56, 44.52], [2.37, 7.56, 44.52], [1.25, 5.66, 44.38], [1.25, 1.64, 43.51], [3.7, 5.67, 43.41], [3.71, 1.63, 42.55], [4.82, 3.53, 42.41], [2.59, 3.53, 42.41], [3.71, 2.9, 42.43], [1.25, 7.13, 41.39], [0.13, 6.5, 41.41], [2.37, 6.5, 41.41], [1.25, 0.34, 41.28], [1.25, 4.36, 40.41], [3.7, 0.33, 40.31], [3.71, 4.37, 39.44], [4.82, 2.47, 39.31], [2.59, 2.46, 39.31], [3.7, 3.1, 39.33], [1.25, 6.93, 38.28], [0.13, 7.56, 38.31], [2.37, 7.56, 38.31], [1.25, 5.66, 38.17], [1.25, 1.64, 37.3], [3.7, 5.67, 37.2], [3.71, 1.63, 36.34], [4.82, 3.53, 36.2], [2.59, 3.53, 36.2], [3.71, 2.9, 36.22], [1.25, 7.15, 35.13], [0.14, 6.5, 35.13], [2.36, 6.5, 35.14], [1.25, 0.36, 35.02], [1.25, 4.37, 34.25], [3.7, 0.34, 34.16], [3.7, 4.41, 33.15], [4.81, 2.48, 33.1], [2.6, 2.48, 33.08], [3.71, 3.14, 33.09], [1.24, 6.93, 31.98], [0.13, 7.57, 32.01], [2.35, 7.57, 32.03], [1.24, 5.66, 31.81], [1.24, 1.64, 31.25], [3.7, 5.71, 30.95], [3.69, 1.57, 29.82], [4.8, 3.48, 30.13], [2.58, 3.48, 30.11], [3.69, 2.84, 30.0]], "relaxed_positions_A": [[3.68, 3.73, 6.92], [1.23, 1.97, 7.73], [1.22, 7.08, 7.75], [3.68, 1.13, 9.2], [3.68, 6.14, 9.35], [1.23, 3.94, 10.13], [1.23, 7.95, 11.41], [3.68, 2.15, 12.08], [3.68, 5.22, 12.38], [1.23, 2.84, 13.72], [1.23, 5.91, 14.02], [3.68, 0.17, 14.68], [3.68, 4.21, 15.97], [1.23, 1.88, 16.64], [1.23, 6.87, 16.93], [3.68, 1.19, 18.28], [3.68, 6.19, 18.57], [1.23, 3.86, 19.24], [1.23, 7.89, 20.52], [3.68, 2.15, 21.19], [3.68, 5.22, 21.48], [1.23, 2.84, 22.83], [1.23, 5.91, 23.12], [3.68, 0.15, 23.8], [3.69, 4.18, 25.03], [1.23, 1.92, 25.81], [1.23, 6.99, 26.04], [3.69, 1.0, 27.49], [3.69, 6.13, 27.51], [1.23, 4.21, 28.08], [1.24, 7.0, 50.54], [0.13, 7.66, 50.52], [2.34, 7.66, 50.48], [1.24, 5.72, 50.51], [1.23, 1.56, 49.46], [3.69, 5.79, 49.58], [3.69, 1.65, 48.57], [4.8, 3.58, 48.57], [2.58, 3.57, 48.58], [3.69, 2.94, 48.55], [1.24, 7.12, 47.45], [0.13, 6.48, 47.48], [2.35, 6.48, 47.47], [1.24, 0.34, 47.32], [1.24, 4.35, 46.51], [3.69, 0.3, 46.36], [3.69, 4.38, 45.53], [4.8, 2.45, 45.39], [2.58, 2.45, 45.39], [3.69, 3.1, 45.41], [1.24, 6.9, 44.35], [0.12, 7.53, 44.38], [2.36, 7.53, 44.38], [1.24, 5.63, 44.24], [1.24, 1.61, 43.38], [3.69, 5.64, 43.27], [3.7, 1.6, 42.41], [4.81, 3.5, 42.27], [2.58, 3.5, 42.27], [3.7, 2.87, 42.29], [1.24, 7.1, 41.25], [0.12, 6.47, 41.27], [2.36, 6.47, 41.27], [1.24, 0.31, 41.14], [1.24, 4.33, 40.27], [3.69, 0.3, 40.17], [3.69, 4.34, 39.3], [4.81, 2.43, 39.17], [2.58, 2.43, 39.17], [3.69, 3.07, 39.19], [1.24, 6.9, 38.14], [0.12, 7.53, 38.17], [2.36, 7.53, 38.17], [1.24, 5.63, 38.03], [1.24, 1.61, 37.17], [3.69, 5.64, 37.06], [3.7, 1.6, 36.2], [4.81, 3.5, 36.06], [2.58, 3.5, 36.06], [3.7, 2.87, 36.08], [1.24, 7.11, 35.05], [0.13, 6.46, 35.07], [2.35, 6.46, 35.07], [1.24, 0.32, 34.95], [1.24, 4.33, 34.03], [3.69, 0.29, 33.99], [3.69, 4.36, 33.08], [4.8, 2.42, 32.97], [2.59, 2.42, 32.96], [3.69, 3.08, 32.98], [1.24, 6.88, 31.94], [0.13, 7.53, 31.99], [2.35, 7.53, 31.99], [1.24, 5.62, 31.76], [1.24, 1.55, 31.0], [3.69, 5.73, 30.77], [3.69, 1.57, 29.82], [4.8, 3.49, 30.1], [2.58, 3.49, 30.1], [3.69, 2.86, 29.99]], "largest_force_eV_per_A": 0.051}, "notes_on_the_results": {"warnings": ["In the slab of SrCO₃, the elements' potentials have shifted from the bulk's by amounts that differ by 0.31 eV, and their mean places its edges."]}, "run_times": ["structure search with the learned potential PET-MAD and D3 (100 atoms): 396 s on 16 vCPUs (AMD EPYC).", "r²SCAN+rVV10 potentials and edges of a bulk crystal in our DFT code, 2 runs (12 to 20 atoms): 6 to 7 s each on 16 vCPUs (AMD EPYC).", "HSE06 band edges of a bulk crystal in our DFT code, 2 runs (12 to 20 atoms): 9 s each on 16 vCPUs (AMD EPYC).", "r²SCAN+rVV10 relaxation of a slab in our DFT code, 3 runs (30 to 100 atoms): 22 to 347 s each on 16 vCPUs (AMD EPYC).", "r²SCAN+rVV10 single point of a slab in our DFT code, 3 runs (30 to 100 atoms): 16 to 158 s each on 16 vCPUs (AMD EPYC)."]}